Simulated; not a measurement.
{"formula": "Cs4Ge2S7", "space_group": "C2/c", "property": "Bader charges", "method": {"name": "r²SCAN+rVV10, with Bader's analysis of the density", "program": "our DFT code", "known_error": "In our tests on over 100 crystals, our DFT code's and VASP's mean charges of an element differed by 0.01 e in the median, and by about 0.3 e at most, in perchlorates, where our DFT code's match a calculation with all the electrons."}, "notes": ["Sites are numbered by element in the order of the structure's list, and are given only where an element's atoms differ by 0.05 e or more.", "A Bader charge is not an oxidation state: in a salt it's usually smaller, and in an alloy it also counts how the atoms share the space.", "Our own script averages the atoms' charges, and gives any maximum of the density on a bond between two like atoms of a non-metal or metalloid to those atoms.", "The remaining notes are on the crystal's structure and ground state.", "The gap in r²SCAN+rVV10 is typically 20 to 30% too narrow, by our tests."], "structure": {"cell": {"a": 14.434, "b": 7.177, "c": 16.794, "beta": 103.44}, "sites": [["Cs", "8f", 0.0973, 0.2344, 0.4286], ["Cs", "8f", 0.2391, 0.2749, 0.1452], ["Ge", "8f", 0.0426, 0.2556, 0.6554], ["S", "4e", 0, 0.9405, 0.25], ["S", "8f", 0.0629, 0.4727, 0.2311], ["S", "8f", 0.0735, 0.2691, 0.9516], ["S", "8f", 0.1854, 0.2079, 0.6407]], "relaxed_in": "r²SCAN+rVV10", "starting_structure": "a guess, made by putting other elements into another crystal's structure, and relaxing or resizing it with learned potentials"}, "values": {"mean_charges_e": {"Cs": 0.82, "Ge": 1.39, "S": -0.87}, "charges_of_unlike_sites_e": {"S1": -0.91, "S2": -0.5, "S3": -1.04, "S4": -1.04}, "mean_basin_volumes_Å3": {"Cs": 38.7, "Ge": 13.4, "S": 34.1}}, "ground_state": {"method": "r²SCAN+rVV10", "program": "our DFT code", "energy_above_hull_meV_per_atom": 1, "magnetic_order": "none"}, "run_times": {"this_property": ["Our DFT code, r²SCAN+rVV10 single point with Bader charges (26 atoms, 48 k-points): 34 s on 16 vCPUs (Intel Xeon)."]}}